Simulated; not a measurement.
{"material": "I4₁/amd ScPO₄(110) on C2/m Y₂Si₂O₇(110)", "family": "junctions of semiconductors and insulators", "design": {"substrate": "Y2Si2O7", "film": "ScPO4", "fit": 1}, "method": "One abrupt interface between two stoichiometric slabs in vacuum, at 0 K, with the film strained to the substrate. Indices are on the axes of each space group's standard setting. Each crystal was relaxed beforehand in r²SCAN+rVV10 in VASP. The learned potential PET-MAD ranked its faces and endings, and with D3 chose the arrangement, and but for magnetic metals and some other magnets set the film's thinning and inner displacements and each slab's far face, which DFT holds as they are. r²SCAN+rVV10 in our DFT code (PAW, 480 eV, dipole correction) relaxed up to 6 Å on each side of the interface, and the same atoms of each slab alone, for up to three pairs of endings. The values are those of the pair with the highest work of separation less the cost of its two cuts, which is the potential's less what the bare slabs gain in DFT. Band edges are those of the unstrained bulk crystals in HSE06, plus any spin–orbit shift from r²SCAN in VASP, lined up by the atoms' potentials in each slab's middle, and followed to the interface along any field there.", "check_against_measurements": {"summary": "The valence offsets were compared with published measurements on 103 pairs, whatever face was measured, and the conduction offsets on 40, many of them derived from measured gaps. They were 0.91 and 0.93 eV off (root mean square). Half of the valence offsets were within 0.38 eV, but 19 missed by over 1 eV, and the worst by 3.9 eV. Sorted afterwards, those with a face that is said to be made neutral by a partly filled plane, or with a warning of a field, did no better than predicting no change, and those with a gap of over 6 eV were about 1.2 eV off. The work and the dipole are unchecked. About a fifth of the library was added after this comparison: most of its magnets, ordered alloys and semimetals, every crystal of over 24 atoms, and those with Pr, Nd or a noble gas.", "properties": {"valence offset": {"bar": "missed, with a mean error in a change of 0.92 eV, against a bar of 0.35 and 1.76 for predicting no change", "least_change_taken_as_resolved": "0.95 eV"}, "conduction offset": {"bar": "missed, with a mean error in a change of 0.70 eV, against a bar of 0.35 and 1.42 for predicting no change", "least_change_taken_as_resolved": "0.95 eV"}}}, "warnings": ["Nothing tests how far the two crystals would react in time, or whether this interface could be grown. Other faces, endings or oxygen contents can give very different values."], "substrate": {"formula": "Y2Si2O7", "space_group": "C2/m", "lattice_lengths_A": [6.876, 8.965, 4.718], "face": "(110)", "cells_in_the_ending": 1, "outer_planes_before_relaxing": "O₂, Y at 0.4 Å, Si at 0.9 Å, O at 1.6 Å", "on_the_relaxed_bare_face": "each element's outermost atom lies at a depth of 0.0 Å for O, 0.6 Å for Y and 0.9 Å for Si", "hse06_gap_eV": 6.62, "r2scan_rvv10_gap_without_spin_orbit_coupling_eV": 5.37, "spin_orbit_coupling_included": true, "bare_ionisation_energy_eV": 7.84, "bare_electron_affinity_eV": 1.22}, "film": {"formula": "ScPO4", "space_group": "I4_1/amd", "lattice_lengths_A": [6.562, 6.562, 5.797], "face": "(110)", "cells_in_the_ending": 1, "outer_planes_before_relaxing": "O₂, ScP at 0.8 Å, O₂ at 1.7 Å, O₂ at 2.3 Å", "on_the_relaxed_bare_face": "each element's outermost atom lies at a depth of 0.0 Å for O, 0.8 Å for P and 1.0 Å for Sc", "note": "The lattice lengths are the unstrained crystal's, and the bare levels the strained film's.", "hse06_gap_eV": 6.71, "r2scan_rvv10_gap_without_spin_orbit_coupling_eV": 5.22, "spin_orbit_coupling_included": false, "bare_ionisation_energy_eV": 9.4, "bare_electron_affinity_eV": 2.69}, "fit": "3 cells of ScPO₄(110) on 3 of Y₂Si₂O₇(110), with [1-1-1] along [1-10], in 79.3 Å² and 276 atoms; the film is strained by +3.2% and −4.8% in the plane and +1.4% along its normal", "values": {"valence_offset_eV": -0.8, "conduction_offset_eV": -0.71, "work_of_separation_J_per_m2": 0.8, "shortest_distance_across_A": 2.05, "interface_dipole_eV": 0.76, "alignment": "staggered (type II), with the lower conduction edge in ScPO₄ and the higher valence edge in Y₂Si₂O₇"}, "standard_errors": {}, "definitions": {"valence_offset_eV": "The film's valence edge less the substrate's.", "conduction_offset_eV": "The film's conduction edge less the substrate's.", "work_of_separation_J_per_m2": "The energy to part the interface into two relaxed slabs, with the film still strained.", "shortest_distance_across_A": "The shortest distance between an atom of the substrate and one of the film.", "interface_dipole_eV": "How far joining raises the film's levels against the substrate's, from where a common vacuum level puts them."}, "search": ["the learned potential PET-MAD, with D3's dispersion, relaxed 32 placings, and has a work of separation of 0.85 J/m² for this one", "Y₂Si₂O₇ ends, before relaxing and in one cell of its face, in O₂, Y at 0.4 Å, Si at 0.9 Å, O at 1.6 Å", "ScPO₄ ends, before relaxing and in one cell of its face, in O₂, ScP at 0.8 Å, O₂ at 1.7 Å, O₂ at 2.3 Å"], "other_endings": [], "bonding": "shortest distance across 2.05 Å (Sc–O, the film's atom first); contacts within 1.17 times their covalent radii and 0.7 Å of both atoms' shortest: Sc–O 2.5 per nm² at 2.05–2.07 Å, O–Y 6.3 per nm² at 2.28–2.86 Å", "structure": {"cell_A": [[-0.699, 5.606, 0.0], [-14.153, 0.0, 0.0], [0.0, 0.0, 53.76]], "symbols": "O O Y Si O O O Si Y O O O O Y Si O O O Si Y O O O O Y Si O O O Si Y O O O O Y Si O O O Si Y O O O O Y Si O O O Si Y O O O O Y Si O O O Si Y O O O O Y Si O O O Si Y O O O O Y Si O O O Si Y O O O O Y Si O O O Si Y O O O O Y Si O O O Si Y O O O O Y Si O O O Si Y O O O O Y Si O O O Si Y O O O O Sc P O O O O Sc P O O O O Sc P O O O O Sc P O O O O Sc P O O O O Sc P O O O O Sc P O O O O Sc P O O O O Sc P O O O O Sc P O O O O Sc P O O O O Sc P O O O O Sc P O O O O Sc P O O O O Sc P O O O O Sc P O O O O Sc P O O O O Sc P O O O O Sc P O O O O Sc P O O O O Sc P O O O O Sc P O O O O Sc P O O O O Sc P O O", "substrate_atoms": 132, "positions_from_the_learned_potential_A": [[-6.6, 0.4, 7.03], [-9.83, 2.73, 6.77], [-8.3, 4.12, 7.38], [-5.94, 1.7, 7.71], [-7.07, 2.68, 8.44], [-4.98, 1.18, 8.97], [-8.99, 4.53, 9.38], [-9.17, 0.11, 10.09], [-7.54, 3.09, 10.58], [-6.39, 5.03, 10.88], [-8.26, 1.02, 11.09], [-6.1, 2.36, 12.23], [-8.69, 4.02, 12.26], [-6.82, 0.29, 12.66], [-5.17, 3.36, 13.14], [-6.1, 4.51, 13.84], [-9.17, 2.48, 14.31], [-7.54, 0.45, 14.78], [-8.46, 1.6, 15.48], [-6.82, 4.67, 15.96], [-4.94, 0.94, 16.36], [-7.54, 2.6, 16.39], [-5.4, 3.93, 17.62], [-7.99, 5.58, 17.65], [-6.12, 1.85, 18.05], [-9.19, 4.93, 18.52], [-9.41, 0.46, 19.23], [-8.48, 4.04, 19.69], [-6.84, 2.02, 20.16], [-7.76, 3.16, 20.87], [-5.42, 0.63, 21.34], [-8.96, 2.51, 21.74], [-6.84, 4.16, 21.77], [-9.35, 5.44, 22.7], [-6.49, 1.43, 23.12], [-5.34, 3.46, 23.4], [-7.8, 0.74, 23.75], [-8.67, 1.93, 24.43], [-8.23, 5.14, 24.85], [-5.72, 4.39, 25.34], [-7.11, 4.91, 26.05], [-9.15, 1.98, 26.53], [-7.48, 3.49, 26.79], [-6.31, 0.74, 26.81], [-1.88, 0.4, 7.03], [-5.11, 2.73, 6.77], [-3.58, 4.12, 7.38], [-1.22, 1.7, 7.71], [-2.35, 2.68, 8.44], [-0.27, 1.18, 8.97], [-4.28, 4.53, 9.38], [-4.45, 0.11, 10.09], [-2.83, 3.09, 10.58], [-1.68, 5.03, 10.88], [-3.54, 1.02, 11.09], [-1.38, 2.36, 12.23], [-3.97, 4.02, 12.26], [-2.1, 0.29, 12.66], [-0.45, 3.36, 13.14], [-1.38, 4.51, 13.84], [-4.46, 2.48, 14.31], [-2.82, 0.45, 14.78], [-3.74, 1.6, 15.48], [-2.1, 4.67, 15.96], [-0.22, 0.94, 16.36], [-2.82, 2.6, 16.39], [-0.68, 3.93, 17.62], [-3.27, 5.58, 17.65], [-1.4, 1.85, 18.05], [-4.47, 4.93, 18.52], [-4.7, 0.46, 19.23], [-3.76, 4.04, 19.69], [-2.12, 2.02, 20.16], [-3.04, 3.16, 20.87], [-0.7, 0.63, 21.34], [-4.24, 2.51, 21.74], [-2.12, 4.16, 21.77], [-4.57, 5.54, 23.02], [-1.87, 1.64, 23.07], [-0.6, 3.42, 23.47], [-3.03, 0.96, 24.01], [-4.04, 2.06, 24.74], [-2.08, 0.21, 25.16], [-1.34, 3.58, 25.6], [-2.29, 4.73, 26.31], [-5.11, 2.75, 26.76], [-3.54, 4.19, 27.1], [-1.27, 5.56, 27.35], [-11.32, 0.4, 7.03], [-0.39, 2.73, 6.77], [-13.02, 4.12, 7.38], [-10.65, 1.7, 7.71], [-11.79, 2.68, 8.44], [-9.7, 1.18, 8.97], [-13.71, 4.53, 9.38], [-13.89, 0.11, 10.09], [-12.26, 3.09, 10.58], [-11.11, 5.03, 10.88], [-12.97, 1.02, 11.09], [-10.81, 2.36, 12.23], [-13.41, 4.02, 12.26], [-11.53, 0.29, 12.66], [-9.89, 3.36, 13.14], [-10.81, 4.51, 13.84], [-13.89, 2.48, 14.31], [-12.25, 0.45, 14.78], [-13.18, 1.6, 15.48], [-11.53, 4.67, 15.96], [-9.66, 0.94, 16.36], [-12.25, 2.6, 16.39], [-10.11, 3.93, 17.62], [-12.71, 5.58, 17.65], [-10.83, 1.85, 18.05], [-13.91, 4.93, 18.52], [-14.13, 0.46, 19.23], [-13.19, 4.04, 19.69], [-11.55, 2.02, 20.16], [-12.48, 3.16, 20.87], [-10.13, 0.63, 21.34], [-13.68, 2.51, 21.74], [-11.55, 4.16, 21.77], [-14.12, 5.48, 22.81], [-11.24, 1.42, 23.16], [-10.11, 3.41, 23.47], [-12.48, 0.67, 23.88], [-13.37, 1.76, 24.71], [-12.72, 4.92, 24.77], [-10.82, 3.29, 25.7], [-11.84, 4.51, 26.14], [-14.15, 2.06, 26.72], [-12.96, 3.99, 27.28], [-10.28, 0.18, 26.5], [-8.2, 1.52, 46.99], [-5.62, 1.96, 46.98], [-9.74, 5.48, 45.95], [-6.91, 1.74, 46.19], [-7.0, 0.43, 45.3], [-6.84, 3.05, 45.31], [-9.23, 3.98, 44.54], [-5.3, 5.11, 44.54], [-7.27, 4.55, 43.74], [-9.39, 2.67, 43.73], [-8.13, 2.65, 42.88], [-5.7, 0.83, 42.87], [-6.04, 3.65, 42.22], [-8.48, 5.44, 42.22], [-6.91, 1.74, 41.39], [-9.74, 5.48, 41.35], [-5.0, 2.33, 40.53], [-8.83, 1.15, 40.53], [-6.36, 0.22, 39.87], [-7.47, 3.26, 39.87], [-9.39, 2.68, 39.01], [-7.26, 4.54, 39.05], [-6.0, 4.49, 38.19], [-8.52, 4.6, 38.19], [-8.18, 1.8, 37.5], [-5.65, 1.68, 37.5], [-9.74, 5.48, 36.69], [-6.91, 1.74, 36.65], [-7.12, 0.46, 35.83], [-6.7, 3.02, 35.83], [-9.18, 3.96, 35.16], [-5.35, 5.13, 35.16], [-7.26, 4.54, 34.3], [-9.39, 2.67, 34.34], [-8.14, 2.64, 33.46], [-5.7, 0.82, 33.48], [-5.98, 3.57, 32.89], [-8.53, 5.47, 32.85], [-6.87, 1.74, 32.01], [-9.8, 5.57, 32.01], [-4.94, 2.3, 31.14], [-8.84, 1.2, 31.15], [-6.39, 0.28, 30.42], [-7.37, 3.29, 30.56], [-9.36, 2.87, 30.02], [-7.26, 4.55, 29.62], [-5.94, 4.51, 28.83], [-8.61, 4.48, 28.93], [-3.95, 5.26, 46.99], [-0.67, 0.09, 46.98], [-4.79, 3.61, 45.95], [-2.66, 5.48, 46.19], [-2.74, 4.17, 45.3], [-1.89, 1.19, 45.31], [-4.28, 2.11, 44.54], [-14.51, 3.24, 44.54], [-2.31, 2.68, 43.74], [-4.44, 0.81, 43.73], [-3.18, 0.78, 42.88], [-1.44, 4.57, 42.87], [-1.09, 1.78, 42.22], [-3.53, 3.57, 42.22], [-2.66, 5.48, 41.39], [-4.79, 3.61, 41.35], [-14.2, 0.46, 40.53], [-4.58, 4.89, 40.53], [-2.1, 3.96, 39.87], [-2.52, 1.39, 39.87], [-4.44, 0.81, 39.01], [-2.31, 2.67, 39.05], [-1.05, 2.62, 38.19], [-3.57, 2.73, 38.19], [-3.92, 5.54, 37.5], [-1.4, 5.42, 37.5], [-4.79, 3.61, 36.69], [-2.66, 5.48, 36.65], [-2.87, 4.2, 35.83], [-1.75, 1.15, 35.83], [-4.23, 2.09, 35.16], [-14.55, 3.26, 35.16], [-2.31, 2.68, 34.3], [-4.44, 0.81, 34.34], [-3.18, 0.76, 33.47], [-1.42, 4.58, 33.45], [-1.09, 1.72, 32.7], [-3.45, 3.54, 32.79], [-2.56, 5.45, 31.87], [-4.74, 3.56, 32.0], [-14.11, 0.47, 30.94], [-4.62, 4.9, 31.25], [-2.47, 3.92, 30.18], [-2.41, 1.33, 30.32], [-4.38, 0.63, 29.8], [-2.42, 2.62, 29.41], [-1.17, 2.79, 28.51], [-3.71, 2.16, 28.59], [-13.15, 3.39, 46.99], [-10.57, 3.82, 46.98], [-13.99, 1.74, 45.95], [-11.87, 3.61, 46.19], [-11.95, 2.3, 45.3], [-11.79, 4.92, 45.31], [-13.48, 0.24, 44.54], [-9.56, 1.38, 44.54], [-11.52, 0.81, 43.74], [-14.34, 4.54, 43.73], [-13.08, 4.52, 42.88], [-10.65, 2.7, 42.87], [-11.0, 5.52, 42.22], [-12.73, 1.7, 42.22], [-11.86, 3.61, 41.39], [-13.99, 1.74, 41.35], [-9.95, 4.2, 40.53], [-13.78, 3.02, 40.53], [-11.31, 2.09, 39.87], [-12.42, 5.13, 39.87], [-14.34, 4.54, 39.01], [-11.51, 0.81, 39.05], [-10.25, 0.75, 38.19], [-12.77, 0.86, 38.19], [-13.13, 3.67, 37.5], [-10.61, 3.55, 37.5], [-13.99, 1.74, 36.69], [-11.86, 3.61, 36.65], [-12.07, 2.33, 35.83], [-11.65, 4.89, 35.83], [-13.43, 0.22, 35.16], [-9.6, 1.39, 35.16], [-11.52, 0.81, 34.3], [-14.34, 4.54, 34.34], [-13.07, 4.5, 33.49], [-10.65, 2.74, 33.48], [-10.39, 0.03, 32.79], [-12.75, 1.71, 32.74], [-11.97, 3.59, 32.0], [-13.99, 1.74, 31.81], [-10.05, 4.28, 31.23], [-13.81, 3.07, 31.05], [-11.38, 2.24, 30.42], [-12.24, 5.34, 29.82], [-14.15, 4.82, 28.8], [-11.44, 1.17, 29.29], [-10.1, 1.61, 28.59], [-12.66, 1.26, 28.36]], "relaxed_positions_A": [[-6.6, 0.4, 7.03], [-9.83, 2.73, 6.77], [-8.3, 4.12, 7.38], [-5.94, 1.7, 7.71], [-7.07, 2.68, 8.44], [-4.98, 1.18, 8.97], [-8.99, 4.53, 9.38], [-9.17, 0.11, 10.09], [-7.54, 3.09, 10.58], [-6.39, 5.03, 10.88], [-8.26, 1.02, 11.09], [-6.1, 2.36, 12.23], [-8.69, 4.02, 12.26], [-6.82, 0.29, 12.66], [-5.17, 3.36, 13.14], [-6.1, 4.51, 13.84], [-9.17, 2.48, 14.31], [-7.54, 0.45, 14.78], [-8.46, 1.6, 15.48], [-6.82, 4.67, 15.96], [-4.94, 0.94, 16.36], [-7.54, 2.6, 16.39], [-5.4, 3.93, 17.62], [-7.99, 5.58, 17.65], [-6.12, 1.85, 18.05], [-9.19, 4.93, 18.52], [-9.41, 0.46, 19.23], [-8.48, 4.04, 19.69], [-6.84, 2.02, 20.16], [-7.76, 3.16, 20.87], [-5.42, 0.63, 21.34], [-8.96, 2.51, 21.74], [-6.84, 4.16, 21.77], [-9.38, 5.45, 22.81], [-6.5, 1.44, 23.13], [-5.34, 3.46, 23.38], [-7.81, 0.78, 23.8], [-8.67, 2.01, 24.44], [-8.19, 5.31, 25.01], [-5.7, 4.38, 25.33], [-7.03, 4.93, 26.11], [-9.2, 2.06, 26.52], [-7.44, 3.48, 26.79], [-6.07, 0.68, 26.97], [-1.88, 0.4, 7.03], [-5.11, 2.73, 6.77], [-3.58, 4.12, 7.38], [-1.22, 1.7, 7.71], [-2.35, 2.68, 8.44], [-0.27, 1.18, 8.97], [-4.28, 4.53, 9.38], [-4.45, 0.11, 10.09], [-2.83, 3.09, 10.58], [-1.68, 5.03, 10.88], [-3.54, 1.02, 11.09], [-1.38, 2.36, 12.23], [-3.97, 4.02, 12.26], [-2.1, 0.29, 12.66], [-0.45, 3.36, 13.14], [-1.38, 4.51, 13.84], [-4.46, 2.48, 14.31], [-2.82, 0.45, 14.78], [-3.74, 1.6, 15.48], [-2.1, 4.67, 15.96], [-0.22, 0.94, 16.36], [-2.82, 2.6, 16.39], [-0.68, 3.93, 17.62], [-3.27, 5.58, 17.65], [-1.4, 1.85, 18.05], [-4.47, 4.93, 18.52], [-4.7, 0.46, 19.23], [-3.76, 4.04, 19.69], [-2.12, 2.02, 20.16], [-3.04, 3.16, 20.87], [-0.7, 0.63, 21.34], [-4.24, 2.51, 21.74], [-2.12, 4.16, 21.77], [-4.57, 5.54, 23.03], [-1.87, 1.64, 23.08], [-0.62, 3.42, 23.45], [-3.03, 0.96, 24.01], [-4.03, 2.06, 24.74], [-2.08, 0.21, 25.17], [-1.35, 3.57, 25.61], [-2.29, 4.73, 26.31], [-5.07, 2.73, 26.75], [-3.53, 4.21, 27.14], [-1.26, 5.57, 27.34], [-11.32, 0.4, 7.03], [-0.39, 2.73, 6.77], [-13.02, 4.12, 7.38], [-10.65, 1.7, 7.71], [-11.79, 2.68, 8.44], [-9.7, 1.18, 8.97], [-13.71, 4.53, 9.38], [-13.89, 0.11, 10.09], [-12.26, 3.09, 10.58], [-11.11, 5.03, 10.88], [-12.97, 1.02, 11.09], [-10.81, 2.36, 12.23], [-13.41, 4.02, 12.26], [-11.53, 0.29, 12.66], [-9.89, 3.36, 13.14], [-10.81, 4.51, 13.84], [-13.89, 2.48, 14.31], [-12.25, 0.45, 14.78], [-13.18, 1.6, 15.48], [-11.53, 4.67, 15.96], [-9.66, 0.94, 16.36], [-12.25, 2.6, 16.39], [-10.11, 3.93, 17.62], [-12.71, 5.58, 17.65], [-10.83, 1.85, 18.05], [-13.91, 4.93, 18.52], [-14.13, 0.46, 19.23], [-13.19, 4.04, 19.69], [-11.55, 2.02, 20.16], [-12.48, 3.16, 20.87], [-10.13, 0.63, 21.34], [-13.68, 2.51, 21.74], [-11.55, 4.16, 21.77], [-14.13, 5.48, 22.81], [-11.25, 1.42, 23.17], [-10.15, 3.41, 23.44], [-12.5, 0.67, 23.87], [-13.37, 1.76, 24.71], [-12.75, 4.91, 24.76], [-10.82, 3.36, 25.7], [-11.86, 4.56, 26.12], [-14.17, 2.07, 26.7], [-12.96, 4.01, 27.26], [-10.35, 0.26, 26.47], [-8.21, 1.5, 47.0], [-5.63, 1.93, 46.99], [-9.75, 5.45, 45.96], [-6.92, 1.72, 46.2], [-7.01, 0.41, 45.31], [-6.85, 3.03, 45.32], [-9.24, 3.95, 44.55], [-5.31, 5.09, 44.55], [-7.27, 4.52, 43.75], [-9.4, 2.65, 43.74], [-8.14, 2.63, 42.89], [-5.7, 0.81, 42.88], [-6.05, 3.63, 42.23], [-8.49, 5.41, 42.23], [-6.92, 1.72, 41.4], [-9.75, 5.45, 41.36], [-5.01, 2.3, 40.54], [-8.84, 1.13, 40.54], [-6.36, 0.2, 39.88], [-7.48, 3.24, 39.88], [-9.4, 2.65, 39.02], [-7.27, 4.52, 39.06], [-6.01, 4.46, 38.2], [-8.53, 4.58, 38.2], [-8.18, 1.78, 37.51], [-5.66, 1.66, 37.51], [-9.75, 5.46, 36.7], [-6.92, 1.72, 36.66], [-7.13, 0.44, 35.84], [-6.71, 3.0, 35.84], [-9.19, 3.93, 35.17], [-5.35, 5.1, 35.17], [-7.27, 4.52, 34.31], [-9.4, 2.65, 34.35], [-8.14, 2.61, 33.48], [-5.72, 0.8, 33.5], [-5.99, 3.55, 32.89], [-8.53, 5.43, 32.85], [-6.87, 1.71, 32.01], [-9.8, 5.54, 32.03], [-4.95, 2.29, 31.14], [-8.84, 1.17, 31.16], [-6.39, 0.25, 30.4], [-7.41, 3.27, 30.61], [-9.38, 2.85, 30.03], [-7.26, 4.5, 29.64], [-5.93, 4.4, 28.89], [-8.61, 4.43, 28.93], [-3.96, 5.23, 47.0], [-0.68, 0.06, 46.99], [-4.8, 3.58, 45.96], [-2.67, 5.45, 46.2], [-2.75, 4.15, 45.31], [-1.9, 1.16, 45.32], [-4.29, 2.08, 44.55], [-14.52, 3.22, 44.55], [-2.32, 2.65, 43.75], [-4.45, 0.78, 43.74], [-3.19, 0.76, 42.89], [-1.45, 4.54, 42.88], [-1.1, 1.76, 42.23], [-3.54, 3.54, 42.23], [-2.67, 5.46, 41.4], [-4.8, 3.59, 41.36], [-14.21, 0.44, 40.54], [-4.59, 4.87, 40.54], [-2.11, 3.93, 39.88], [-2.53, 1.37, 39.88], [-4.45, 0.78, 39.02], [-2.32, 2.65, 39.06], [-1.06, 2.59, 38.2], [-3.58, 2.71, 38.2], [-3.93, 5.52, 37.51], [-1.41, 5.39, 37.51], [-4.8, 3.59, 36.7], [-2.67, 5.45, 36.66], [-2.88, 4.17, 35.84], [-1.76, 1.13, 35.84], [-4.24, 2.06, 35.17], [-14.56, 3.24, 35.17], [-2.32, 2.65, 34.31], [-4.45, 0.78, 34.35], [-3.19, 0.74, 33.49], [-1.43, 4.56, 33.47], [-1.1, 1.7, 32.74], [-3.47, 3.52, 32.81], [-2.58, 5.42, 31.88], [-4.75, 3.55, 32.0], [-14.13, 0.45, 30.99], [-4.62, 4.9, 31.26], [-2.48, 3.88, 30.23], [-2.41, 1.29, 30.32], [-4.38, 0.58, 29.73], [-2.41, 2.6, 29.43], [-1.16, 2.78, 28.54], [-3.69, 2.15, 28.6], [-13.16, 3.37, 47.0], [-10.58, 3.8, 46.99], [-14.0, 1.72, 45.96], [-11.87, 3.59, 46.2], [-11.96, 2.28, 45.31], [-11.8, 4.9, 45.32], [-13.49, 0.22, 44.55], [-9.56, 1.35, 44.55], [-11.53, 0.79, 43.75], [-14.35, 4.52, 43.74], [-13.09, 4.5, 42.89], [-10.66, 2.67, 42.88], [-11.0, 5.5, 42.23], [-12.74, 1.68, 42.23], [-11.87, 3.59, 41.4], [-14.0, 1.72, 41.36], [-9.96, 4.17, 40.54], [-13.79, 3.0, 40.54], [-11.32, 2.06, 39.88], [-12.43, 5.1, 39.88], [-14.35, 4.52, 39.02], [-11.52, 0.78, 39.06], [-10.26, 0.73, 38.2], [-12.78, 0.84, 38.2], [-13.14, 3.65, 37.51], [-10.61, 3.53, 37.51], [-14.0, 1.72, 36.7], [-11.87, 3.59, 36.66], [-12.08, 2.3, 35.84], [-11.66, 4.87, 35.84], [-13.44, 0.2, 35.17], [-9.61, 1.37, 35.17], [-11.53, 0.78, 34.31], [-14.35, 4.52, 34.35], [-13.08, 4.48, 33.52], [-10.66, 2.72, 33.5], [-10.39, 0.01, 32.81], [-12.76, 1.68, 32.78], [-11.98, 3.56, 32.02], [-14.0, 1.72, 31.85], [-10.08, 4.26, 31.24], [-13.81, 3.05, 31.1], [-11.4, 2.21, 30.44], [-12.26, 5.33, 29.81], [-14.15, 4.81, 28.76], [-11.46, 1.16, 29.3], [-10.12, 1.59, 28.61], [-12.68, 1.27, 28.37]], "largest_force_eV_per_A": 0.064}, "run_times": ["structure search with the learned potential PET-MAD and D3 (276 atoms): 703 s on 16 vCPUs (AMD EPYC).", "r²SCAN+rVV10 potentials and edges of a bulk crystal in our DFT code, 2 runs (11 to 12 atoms): 5 to 6 s each on 16 vCPUs (AMD EPYC).", "HSE06 band edges of a bulk crystal in our DFT code, 2 runs (11 to 12 atoms): 8 to 14 s each on 16 vCPUs (AMD EPYC).", "r²SCAN+rVV10 relaxation of a slab in our DFT code, 3 runs (132 to 276 atoms): 174 to 2,109 s each on 16 vCPUs (Intel Xeon).", "r²SCAN+rVV10 single point of a slab in our DFT code, 3 runs (132 to 276 atoms): 103 to 437 s each on 16 vCPUs (Intel Xeon)."]}